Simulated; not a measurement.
{"formula": "Cu2MgF8", "space_group": "P2_1/c", "property": "infrared spectrum", "method": {"name": "r²SCAN, from the harmonic vibrations at Γ and the Born charges", "program": "dft", "known_error": "In our tests of r²SCAN on 200 measured infrared and Raman lines of 41 crystals, half of the frequencies were within 1.6% and nine in ten within 7%, soft ones worst, but no intensity was compared with a measurement."}, "notes": ["By symmetry, the optical modes are 15Ag + 15Bg, seen in Raman spectra alone; and 17Au + 16Bu, seen in infrared spectra alone.", "Only a few kinds of bond are examined in naming a mode's motion, so it may also stretch others.", "The lines are at their harmonic, transverse frequencies. Stability away from Γ wasn't calculated. Intensities are areas, averaged over directions and for a mole of the formula as it's written. A relative one has the largest as 100, and is null where symmetry forbids the line. Brackets give the direction of the field that is absorbed. Only the main shares of the kinetic energy are given.", "The remaining notes are on the crystal's structure and ground state.", "In our tests on oxides and fluorides of Cu or Ag that is beyond divalent, the gap in r²SCAN was typically 45 to 65% narrower than HSE06's, which may itself be too wide."], "caution": "The crystal's structure or ground state is in some doubt; see the notes after the results.", "structure": {"cell": {"a": 5.276, "b": 4.951, "c": 10.578, "beta": 108.86}, "sites": [["Cu", "4e", 0.3718, 0.2399, 0.3153], ["Mg", "2a", 0, 0, 0], ["F", "4e", 0.0861, 0.1994, 0.1735], ["F", "4e", 0.1711, 0.2234, 0.4199], ["F", "4e", 0.3404, 0.7127, 0.5447], ["F", "4e", 0.4288, 0.7468, 0.288]], "relaxed_in": "r²SCAN", "starting_structure": "a guess, made by putting other elements into another crystal's structure, and relaxing or resizing it with learned potentials"}, "values": {"infrared_active_lines": 33, "strongest_line_cm-1": 648, "its_intensity_km_per_mol": 643, "total_intensity_km_per_mol": 2274, "highest_polar_longitudinal_frequency_cm-1": 716, "lines": [{"frequency_cm-1": 51, "symmetry": "Ag", "relative_intensity": null, "raman_active": true, "kinetic_energy": "F 60%, Cu 40%", "motion": "shifts CuF₄ groups"}, {"frequency_cm-1": 67, "symmetry": "Ag", "relative_intensity": null, "raman_active": true, "kinetic_energy": "F 79%, Cu 21%"}, {"frequency_cm-1": 73, "symmetry": "Bu (⊥ b)", "relative_intensity": 0, "raman_active": false, "kinetic_energy": "F 76%, Mg 15%", "motion": "turns CuF₄ groups"}, {"frequency_cm-1": 82, "symmetry": "Au (∥ b)", "relative_intensity": 1, "raman_active": false, "kinetic_energy": "F 75%, Cu 24%"}, {"frequency_cm-1": 83, "symmetry": "Au (∥ b)", "relative_intensity": 0, "raman_active": false, "kinetic_energy": "F 77%", "motion": "turns CuF₄ groups"}, {"frequency_cm-1": 90, "symmetry": "Ag", "relative_intensity": null, "raman_active": true, "kinetic_energy": "F 83%, Cu 17%", "motion": "turns CuF₄ groups"}, {"frequency_cm-1": 90, "symmetry": "Bg", "relative_intensity": null, "raman_active": true, "kinetic_energy": "F 73%, Cu 27%"}, {"frequency_cm-1": 94, "symmetry": "Bg", "relative_intensity": null, "raman_active": true, "kinetic_energy": "F 59%, Cu 41%", "motion": "shifts CuF₄ groups"}, {"frequency_cm-1": 102, "symmetry": "Bu (⊥ b)", "relative_intensity": 0, "raman_active": false, "kinetic_energy": "F 91%", "motion": "turns CuF₄ groups"}, {"frequency_cm-1": 108, "symmetry": "Au (∥ b)", "relative_intensity": 3, "raman_active": false, "kinetic_energy": "F 62%, Cu 28%", "motion": "shifts CuF₄ groups"}, {"frequency_cm-1": 130, "symmetry": "Bu (⊥ b)", "relative_intensity": 0, "raman_active": false, "kinetic_energy": "Cu 57%, F 41%", "motion": "shifts CuF₄ groups"}, {"frequency_cm-1": 130, "symmetry": "Bg", "relative_intensity": null, "raman_active": true, "kinetic_energy": "Cu 50%, F 50%", "motion": "shifts CuF₄ groups"}, {"frequency_cm-1": 136, "symmetry": "Ag", "relative_intensity": null, "raman_active": true, "kinetic_energy": "F 70%, Cu 30%", "motion": "shifts CuF₄ groups"}, {"frequency_cm-1": 140, "symmetry": "Au (∥ b)", "relative_intensity": 5, "raman_active": false, "kinetic_energy": "F 80%, Cu 17%", "motion": "turns CuF₄ groups"}, {"frequency_cm-1": 157, "symmetry": "Bg", "relative_intensity": null, "raman_active": true, "kinetic_energy": "F 63%, Cu 37%"}, {"frequency_cm-1": 161, "symmetry": "Au (∥ b)", "relative_intensity": 0, "raman_active": false, "kinetic_energy": "F 82%", "motion": "turns CuF₄ groups"}, {"frequency_cm-1": 167, "symmetry": "Ag", "relative_intensity": null, "raman_active": true, "kinetic_energy": "F 53%, Cu 47%"}, {"frequency_cm-1": 168, "symmetry": "Bg", "relative_intensity": null, "raman_active": true, "kinetic_energy": "F 88%", "motion": "turns CuF₄ groups"}, {"frequency_cm-1": 186, "symmetry": "Ag", "relative_intensity": null, "raman_active": true, "kinetic_energy": "F 83%, Cu 17%", "motion": "turns CuF₄ groups"}, {"frequency_cm-1": 194, "symmetry": "Bu (⊥ b)", "relative_intensity": 1, "raman_active": false, "kinetic_energy": "F 87%", "motion": "bends CuF₄ groups"}, {"frequency_cm-1": 206, "symmetry": "Bg", "relative_intensity": null, "raman_active": true, "kinetic_energy": "F 97%", "motion": "bends CuF₄ groups"}, {"frequency_cm-1": 206, "symmetry": "Bu (⊥ b)", "relative_intensity": 3, "raman_active": false, "kinetic_energy": "F 82%, Mg 18%", "motion": "turns CuF₄ groups"}, {"frequency_cm-1": 212, "symmetry": "Au (∥ b)", "relative_intensity": 6, "raman_active": false, "kinetic_energy": "F 60%, Cu 28%", "motion": "bends CuF₄ groups"}, {"frequency_cm-1": 232, "symmetry": "Au (∥ b)", "relative_intensity": 5, "raman_active": false, "kinetic_energy": "F 55%, Cu 26%, Mg 19%", "motion": "bends CuF₄ groups"}, {"frequency_cm-1": 233, "symmetry": "Ag", "relative_intensity": null, "raman_active": true, "kinetic_energy": "F 92%", "motion": "bends CuF₄ groups"}, {"frequency_cm-1": 237, "symmetry": "Bg", "relative_intensity": null, "raman_active": true, "kinetic_energy": "F 92%", "motion": "turns CuF₄ groups"}, {"frequency_cm-1": 270, "symmetry": "Au (∥ b)", "relative_intensity": 4, "raman_active": false, "kinetic_energy": "F 71%, Mg 24%", "motion": "bends CuF₄ groups"}, {"frequency_cm-1": 270, "symmetry": "Bu (⊥ b)", "relative_intensity": 25, "raman_active": false, "kinetic_energy": "F 66%, Mg 30%", "motion": "bends CuF₄ groups"}, {"frequency_cm-1": 274, "symmetry": "Bu (⊥ b)", "relative_intensity": 0, "raman_active": false, "kinetic_energy": "F 55%, Mg 32%", "motion": "bends CuF₄ groups"}, {"frequency_cm-1": 292, "symmetry": "Ag", "relative_intensity": null, "raman_active": true, "kinetic_energy": "F 83%, Cu 17%", "motion": "bends CuF₄ groups"}, {"frequency_cm-1": 296, "symmetry": "Bu (⊥ b)", "relative_intensity": 0, "raman_active": false, "kinetic_energy": "F 70%, Cu 22%", "motion": "bends CuF₄ groups"}, {"frequency_cm-1": 298, "symmetry": "Ag", "relative_intensity": null, "raman_active": true, "kinetic_energy": "F 88%", "motion": "bends CuF₄ groups"}, {"frequency_cm-1": 300, "symmetry": "Au (∥ b)", "relative_intensity": 3, "raman_active": false, "kinetic_energy": "F 51%, Mg 40%", "motion": "bends CuF₄ groups"}, {"frequency_cm-1": 309, "symmetry": "Au (∥ b)", "relative_intensity": 0, "raman_active": false, "kinetic_energy": "F 86%", "motion": "bends CuF₄ groups"}, {"frequency_cm-1": 314, "symmetry": "Bg", "relative_intensity": null, "raman_active": true, "kinetic_energy": "F 80%, Cu 20%", "motion": "bends CuF₄ groups"}, {"frequency_cm-1": 318, "symmetry": "Bg", "relative_intensity": null, "raman_active": true, "kinetic_energy": "F 91%", "motion": "bends CuF₄ groups"}, {"frequency_cm-1": 329, "symmetry": "Ag", "relative_intensity": null, "raman_active": true, "kinetic_energy": "F 99%", "motion": "bends CuF₄ groups"}, {"frequency_cm-1": 329, "symmetry": "Bg", "relative_intensity": null, "raman_active": true, "kinetic_energy": "F 85%", "motion": "bends CuF₄ groups"}, {"frequency_cm-1": 337, "symmetry": "Bu (⊥ b)", "relative_intensity": 5, "raman_active": false, "kinetic_energy": "F 80%", "motion": "bends CuF₄ groups"}, {"frequency_cm-1": 352, "symmetry": "Ag", "relative_intensity": null, "raman_active": true, "kinetic_energy": "F 86%", "motion": "bends CuF₄ groups"}, {"frequency_cm-1": 352, "symmetry": "Bg", "relative_intensity": null, "raman_active": true, "kinetic_energy": "F 92%", "motion": "bends CuF₄ groups"}, {"frequency_cm-1": 355, "symmetry": "Au (∥ b)", "relative_intensity": 2, "raman_active": false, "kinetic_energy": "F 56%, Mg 43%", "motion": "stretches Mg–F"}, {"frequency_cm-1": 373, "symmetry": "Bu (⊥ b)", "relative_intensity": 28, "raman_active": false, "kinetic_energy": "F 51%, Mg 41%", "motion": "stretches Mg–F"}, {"frequency_cm-1": 378, "symmetry": "Au (∥ b)", "relative_intensity": 32, "raman_active": false, "kinetic_energy": "Mg 53%, F 40%", "motion": "stretches Mg–F"}, {"frequency_cm-1": 381, "symmetry": "Bu (⊥ b)", "relative_intensity": 25, "raman_active": false, "kinetic_energy": "Mg 55%, F 45%", "motion": "stretches Mg–F"}, {"frequency_cm-1": 394, "symmetry": "Bu (⊥ b)", "relative_intensity": 12, "raman_active": false, "kinetic_energy": "Mg 53%, F 41%", "motion": "stretches Mg–F"}, {"frequency_cm-1": 420, "symmetry": "Au (∥ b)", "relative_intensity": 0, "raman_active": false, "kinetic_energy": "Mg 55%, F 40%", "motion": "stretches Mg–F"}, {"frequency_cm-1": 514, "symmetry": "Bg", "relative_intensity": null, "raman_active": true, "kinetic_energy": "F 100%", "motion": "stretches Cu–F antisymmetrically"}, {"frequency_cm-1": 518, "symmetry": "Ag", "relative_intensity": null, "raman_active": true, "kinetic_energy": "F 100%", "motion": "stretches Cu–F antisymmetrically"}, {"frequency_cm-1": 526, "symmetry": "Au (∥ b)", "relative_intensity": 1, "raman_active": false, "kinetic_energy": "F 96%", "motion": "stretches Cu–F antisymmetrically"}, {"frequency_cm-1": 533, "symmetry": "Bu (⊥ b)", "relative_intensity": 8, "raman_active": false, "kinetic_energy": "F 95%", "motion": "stretches Cu–F antisymmetrically"}, {"frequency_cm-1": 582, "symmetry": "Bg", "relative_intensity": null, "raman_active": true, "kinetic_energy": "F 99%", "motion": "stretches Cu–F symmetrically"}, {"frequency_cm-1": 597, "symmetry": "Au (∥ b)", "relative_intensity": 0, "raman_active": false, "kinetic_energy": "F 91%", "motion": "stretches Cu–F symmetrically"}, {"frequency_cm-1": 597, "symmetry": "Ag", "relative_intensity": null, "raman_active": true, "kinetic_energy": "F 99%", "motion": "stretches Cu–F symmetrically"}, {"frequency_cm-1": 599, "symmetry": "Bu (⊥ b)", "relative_intensity": 6, "raman_active": false, "kinetic_energy": "F 95%", "motion": "stretches Cu–F symmetrically"}, {"frequency_cm-1": 646, "symmetry": "Ag", "relative_intensity": null, "raman_active": true, "kinetic_energy": "F 61%, Cu 39%", "motion": "stretches Cu–F antisymmetrically"}, {"frequency_cm-1": 648, "symmetry": "Bu (⊥ b)", "relative_intensity": 100, "raman_active": false, "kinetic_energy": "F 62%, Cu 38%", "motion": "stretches Cu–F antisymmetrically"}, {"frequency_cm-1": 656, "symmetry": "Bg", "relative_intensity": null, "raman_active": true, "kinetic_energy": "F 63%, Cu 37%", "motion": "stretches Cu–F antisymmetrically"}, {"frequency_cm-1": 667, "symmetry": "Bu (⊥ b)", "relative_intensity": 72, "raman_active": false, "kinetic_energy": "F 63%, Cu 37%", "motion": "stretches Cu–F antisymmetrically"}, {"frequency_cm-1": 669, "symmetry": "Au (∥ b)", "relative_intensity": 2, "raman_active": false, "kinetic_energy": "F 63%, Cu 37%", "motion": "stretches Cu–F antisymmetrically"}, {"frequency_cm-1": 672, "symmetry": "Ag", "relative_intensity": null, "raman_active": true, "kinetic_energy": "F 63%, Cu 37%", "motion": "stretches Cu–F antisymmetrically"}, {"frequency_cm-1": 682, "symmetry": "Au (∥ b)", "relative_intensity": 2, "raman_active": false, "kinetic_energy": "F 64%, Cu 34%", "motion": "stretches Cu–F antisymmetrically"}, {"frequency_cm-1": 716, "symmetry": "Bg", "relative_intensity": null, "raman_active": true, "kinetic_energy": "F 66%, Cu 34%", "motion": "stretches Cu–F antisymmetrically"}]}, "ground_state": {"method": "r²SCAN", "program": "dft", "energy_above_hull_meV_per_atom": 103, "magnetic_order": "none"}, "notes_on_the_results": {"notes": ["The Born charges, as means over directions and each element's atoms, are 1.99 for Cu, 2.48 for Mg and −0.81 for F. A line's dipole needn't follow from the mean Born charges, since their principal values run from 1.51 to 2.27 for Cu, from 1.94 to 2.92 for Mg and from −1.60 to −0.21 for F.", "The remaining notes are on the crystal's structure and ground state.", "Learned potentials relaxed some other structures of this formula and put them higher, and DFT didn't calculate them, so one may still be lower."]}, "run_times": {"this_property": ["r²SCAN DFPT Γ-point phonons, permittivity and Born charges with their ground state (22 atoms, 100 k-points, further k-points of its own for the field's response): 3.5 min on 16 vCPUs (Intel Xeon)."]}}